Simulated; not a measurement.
{"material": "amorphous Ge₃₇Si₈Se₅₅", "family": "chalcogenide glasses", "design": {"Ge": 37, "As": 0, "Sb": 0, "Si": 8, "Ga": 0, "chalcogens": {"Se": 100}}, "nominal_atomic_percent": {"Ge": 37, "Si": 8, "Se": 55.0}, "method": "One small cell of this glass, which a learned potential quenched from the melt. r²SCAN-D3 in the DFT code relaxed the atoms without spin, in a cell whose volume the potential had set, and HSE06 was run on the result. A gap lies between a cell's highest filled and lowest empty levels at Γ. The gap without tail states leaves about four orbitals per hundred atoms out of each band. The formation energy is from the elements' crystals, with no correction. The quench is many orders of magnitude faster than any real melt's, and the glass has no hydrogen or pores, so a deposited film may be denser or lighter. This composition may crystallise or unmix when it is really melted. In tests r²SCAN-D3 lowered the potential's resting cells by 20 to 75 meV/atom, so the potential's structures are approximate.", "check_against_measurements": "None of these values has been checked against measurements.", "atoms_in_the_cell": {"Ge": 29, "Se": 43, "Si": 6}, "shows_crystalline_order": false, "formation_energy_ev_per_atom": -0.183, "r2scan_gap_ev": 0.94, "r2scan_gap_without_tail_states_ev": 1.745, "hse06_gap_ev": 1.231, "hse06_gap_without_tail_states_ev": 2.141, "relaxation": {"converged": true, "steps": 19, "energy_change_ev": -2.64, "largest_force_left_ev_per_angstrom": 0.053}, "structure_from_the_learned_potential": {"cubic_cell_side_angstrom": 12.962, "positions_angstrom": {"Ge": [[4.722, 1.811, 10.3], [10.984, 10.532, 3.426], [10.795, 3.884, 6.538], [10.737, 0.572, 1.568], [5.546, 5.34, 11.543], [0.568, 8.079, 5.168], [7.715, 11.226, 3.454], [4.536, 8.21, 9.491], [1.651, 10.207, 2.801], [1.758, 2.105, 5.802], [5.071, 6.288, 4.621], [7.792, 2.236, 6.92], [1.303, 1.9, 10.645], [8.406, 6.522, 1.612], [8.309, 6.056, 6.749], [0.074, 3.212, 7.409], [3.708, 3.914, 3.576], [8.857, 9.746, 12.665], [10.329, 6.27, 11.728], [6.54, 0.094, 9.982], [0.241, 12.219, 8.945], [3.01, 0.545, 2.952], [8.378, 9.047, 9.917], [5.652, 2.906, 0.652], [7.659, 1.209, 0.121], [10.824, 10.633, 6.807], [8.978, 3.869, 3.627], [12.49, 8.584, 9.299], [0.944, 11.714, 5.937]], "Se": [[8.474, 9.636, 7.151], [6.769, 4.608, 5.48], [0.034, 12.11, 3.612], [3.515, 7.77, 1.901], [8.34, 0.624, 2.398], [5.345, 3.955, 9.529], [3.889, 1.626, 12.554], [11.173, 10.772, 9.351], [4.164, 6.987, 6.953], [6.632, 8.15, 4.13], [3.742, 3.503, 6.185], [3.087, 0.054, 5.515], [2.878, 1.147, 8.924], [9.811, 2.028, 5.334], [6.705, 7.055, 9.791], [5.564, 11.303, 8.658], [0.722, 12.41, 11.476], [10.886, 11.062, 0.971], [1.189, 5.786, 4.922], [6.775, 8.116, 0.408], [12.124, 1.799, 9.113], [12.051, 4.665, 11.704], [3.259, 6.597, 11.174], [7.014, 12.053, 12.118], [0.809, 8.898, 12.388], [8.646, 0.206, 8.646], [10.062, 1.413, 12.134], [6.787, 12.562, 5.404], [10.205, 5.668, 4.974], [2.368, 9.638, 5.234], [11.167, 3.507, 2.126], [5.187, 1.979, 3.048], [8.548, 4.8, 12.506], [1.917, 10.057, 8.87], [1.262, 4.992, 8.559], [4.033, 10.266, 11.945], [12.638, 8.536, 2.991], [1.519, 2.606, 3.395], [10.426, 7.782, 0.583], [10.12, 7.256, 9.583], [5.424, 11.093, 2.369], [9.086, 4.085, 8.252], [11.8, 8.268, 6.823]], "Si": [[10.493, 3.533, 12.931], [5.567, 8.854, 2.243], [3.014, 8.337, 12.677], [2.541, 5.44, 6.737], [7.405, 11.648, 7.376], [1.899, 10.474, 11.107]]}}, "structure_relaxed_by_dft": {"cubic_cell_side_angstrom": 12.962, "positions_angstrom": {"Ge": [[4.835, 1.836, 10.101], [11.124, 10.406, 3.471], [10.581, 3.91, 6.515], [10.918, 0.411, 1.549], [5.65, 5.439, 11.415], [0.586, 8.122, 5.157], [7.662, 11.123, 3.566], [4.503, 8.204, 9.589], [1.986, 10.594, 3.178], [1.323, 2.076, 5.552], [4.888, 6.322, 4.784], [7.621, 2.324, 7.004], [1.414, 2.045, 10.412], [8.137, 6.147, 1.59], [8.101, 6.116, 6.705], [12.855, 3.307, 7.245], [3.406, 4.053, 3.388], [8.822, 9.57, 0.349], [10.745, 6.33, 12.063], [6.548, 12.961, 9.945], [0.415, 12.211, 8.844], [2.943, 0.761, 2.394], [8.484, 9.033, 10.495], [5.818, 2.996, 0.549], [7.623, 1.087, 0.338], [10.993, 10.642, 6.828], [8.769, 3.753, 3.551], [12.752, 8.595, 9.305], [1.27, 12.473, 5.883]], "Se": [[8.672, 9.731, 6.976], [6.552, 4.663, 5.482], [12.88, 12.24, 3.749], [3.362, 7.787, 1.96], [8.488, 0.44, 2.504], [5.676, 3.895, 9.411], [4.106, 1.645, 12.34], [11.357, 10.731, 9.365], [3.996, 6.898, 7.181], [6.468, 8.133, 4.205], [3.437, 3.358, 5.95], [3.37, 12.534, 4.547], [3.012, 1.128, 8.741], [9.672, 1.988, 5.414], [6.77, 7.115, 9.82], [5.727, 11.128, 8.658], [0.815, 12.563, 11.478], [11.054, 10.967, 0.987], [1.074, 5.792, 4.913], [6.567, 7.751, 0.425], [12.207, 1.826, 8.997], [12.223, 4.323, 11.877], [3.184, 6.579, 11.203], [7.162, 12.039, 12.046], [0.81, 9.072, 12.47], [8.582, 0.328, 8.593], [9.882, 1.42, 12.207], [6.735, 12.618, 5.415], [10.045, 5.606, 4.923], [2.366, 9.571, 5.453], [10.952, 3.768, 2.215], [5.093, 2.147, 2.823], [8.679, 4.878, 12.336], [2.067, 10.115, 8.956], [1.106, 4.969, 8.524], [4.071, 10.214, 12.004], [12.793, 8.574, 2.999], [1.275, 2.593, 3.141], [10.125, 7.667, 1.181], [10.234, 7.449, 10.004], [5.557, 10.97, 2.145], [8.98, 4.191, 8.269], [11.809, 8.204, 6.805]], "Si": [[10.453, 3.503, 0.059], [5.496, 8.714, 2.226], [2.975, 8.309, 12.704], [2.423, 5.356, 6.715], [7.503, 11.627, 7.267], [1.951, 10.606, 11.154]]}}, "run_times": ["a learned potential's quench at 0.5 K/ps in LAMMPS, 4 melts to a run, 4 runs (400 atoms): 4,541 to 6,387 s each on 4 vCPUs (AMD EPYC, Intel Xeon).", "a learned potential's quench of 6 small cells in LAMMPS (78 atoms): 339 s on 4 vCPUs (Intel Xeon).", "r²SCAN-D3 relaxation, 6 runs (78 to 82 atoms): 79 to 149 s each on 16 vCPUs (AMD EPYC).", "r²SCAN-D3 single point, 6 runs (78 to 82 atoms): 10 to 35 s each on 16 vCPUs (AMD EPYC, Intel Xeon).", "HSE06 single point, 6 runs (78 to 82 atoms): 24 to 70 s each on 16 vCPUs (AMD EPYC, Intel Xeon)."]}